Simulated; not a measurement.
{"series": "Local modes of Si_Hf–O_i(+1) across hosts", "what_changes": "the host", "about": "These values are gathered from the members' own records, and the series may have further members that aren't given here. A pair of members is compared in the methods that have both. The methods disagree on it if two put it in opposite orders, each by more than any stated margin, and it's otherwise too close to tell if one is within that margin. Signs are counted likewise. A percentage is null where the mean size is within the margin. Agreement between methods doesn't show that they're right.", "quantities": [{"quantity": "the harmonic wavenumber of the highest local vibrational mode of the defect's light atoms and their neighbours, in cm⁻¹", "methods_and_checks": ["Plane-wave PAW DFT in VASP, by finite displacements, in cells of 64 to 224 sites. Each method relaxes the defect itself, on one fixed lattice. A mode counts as local only outside the host's phonon bands, so a defect with none may still vibrate faster than one whose mode lies in a gap between them. Another method's value is for the mode that is highest in r²SCAN, though it may not be that method's own highest. It's r²SCAN's value times their ratio, which may be from a smaller cell or fewer k-points. A small v is a vacancy. For modes of heavier atoms, r²SCAN passed a check against 45 measured lines in semiconductors, with none in an oxide. It found no mode for one. Its harmonic values of the rest were 2.0% off on average and 9% at worst, and its changes between defects in one host were 8% off, with the right sign in 269 of the 270 that were over 3%. HSE06 was about 2% off, and PBEsol and RPBE 3 to 4% too low."], "members": [{"member": "monoclinic HfO₂", "note": "In r²SCAN it lies 29% above the host's phonon bands. The light atom with the largest share is O (49%), which is nearest to O at 1.35 Å and Si at 1.82 Å.", "r²SCAN": 1056.0, "HSE06": 1236.0, "PBEsol": 1030.0, "RPBE": 1002.0}, {"member": "polar orthorhombic HfO₂", "note": "In r²SCAN it lies 39% above the host's phonon bands. The light atom with the largest share is O (50%), which is nearest to O at 1.34 Å and Si at 1.80 Å.", "r²SCAN": 1091.0, "HSE06": 1286.0, "PBEsol": 1058.0, "RPBE": 1033.0}], "agreement": {"margin": 10.0, "all methods": {"on_each_member's_sign": {"agree": 2, "disagree": 0}, "on_each_pair's_order": {"agree": 1, "disagree": 0}}, "HSE06 against r²SCAN": {"on_each_member's_sign": {"agree": 2, "disagree": 0}, "on_each_pair's_order": {"agree": 1, "disagree": 0}, "mean_difference": 188.0, "mean_absolute_difference_as_percent_of_the_mean_size": 17.5, "mean_absolute_difference_in_changes_between_members_as_percent_of_their_mean_size": 42.9}, "PBEsol against r²SCAN": {"on_each_member's_sign": {"agree": 2, "disagree": 0}, "on_each_pair's_order": {"agree": 1, "disagree": 0}, "mean_difference": -29.5, "mean_absolute_difference_as_percent_of_the_mean_size": 2.7, "mean_absolute_difference_in_changes_between_members_as_percent_of_their_mean_size": 20.0}, "RPBE against r²SCAN": {"on_each_member's_sign": {"agree": 2, "disagree": 0}, "on_each_pair's_order": {"agree": 1, "disagree": 0}, "mean_difference": -56.0, "mean_absolute_difference_as_percent_of_the_mean_size": 5.2, "mean_absolute_difference_in_changes_between_members_as_percent_of_their_mean_size": 11.4}}}]}